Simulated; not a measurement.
{"what": "One Ar atom of 75 eV hits a rearranged form of bare β-Si₃N₄(0001), along the normal, as an ion from a plasma would", "aimed_at": "a point 0.1 Å from the highest Si atom", "series": "Other records change one of the energy, the projectile, the angle, the aim and the surface.", "method": "Born–Oppenheimer dynamics on r²SCAN forces from plane-wave PAW DFT in VASP, at a cutoff of 400 eV, with the PAW files Si_GW, N_GW_new, H_GW and Ar_GW, the Γ point, Gaussian smearing of 0.08 eV and no dipole correction. Our script moved the atoms by velocity Verlet, with a varying time step. The slab was relaxed in r²SCAN, to forces of 0.02 eV/Å, and starts at rest, with no thermal or zero-point motion. The Ar arrives as a neutral atom with 75 eV far from the surface, and stands for an ion that has been neutralised on its way in. The atoms at the slab's back are on weak springs, with friction and a mass of at least 16 daltons, so that they take up the shock as a deep solid would. Atoms over 4.9 Å to the side of the first contact have a weaker friction, which takes up what would have spread sideways, unless the projectile has touched them or they're off their sites. Spin-polarised states are tried as atoms come loose. They're also tried every 70 steps while a bond is broken. If a trial's state is lower, and the atom or group that gains the moment is loose, that gets the difference back as motion, having been pulled back by too high a state. Otherwise the difference is lost. Whatever comes clear of the slab is taken out of the cell, and its energy is corrected for the rest of its way by calculating it and the slab apart. The run ends 60 fs after the last atom had 1 eV or was on its way out, or at a limit of time or steps. It goes on for up to 510 fs after the hardest collision while a halogen, or a projectile heavier than He, is driven in and most of the energy is potential, since it may then rebound. If a bond has changed, an atom other than H is over 2 Å from its place, or the slab has gained or lost an atom, it's then relaxed with its back held, which is a sudden quench.", "surface": "The slab was cut from the bulk crystal, with five atomic planes. Its lowest layers are held at the bulk's places, and their cut bonds are capped with H. Its top was annealed with the learned potential PET-MAD-S 1.6, and r²SCAN+rVV10 then chose among several forms. This is the cleaved face, whose threefold Si and twofold N atoms have states in the gap. The crystal's own narrow channels run straight through the slab, to its held back. All that, and any count in its name, describes the surface as it was first made. A further search with nothing added, on learned potentials and then in DFT, found a rearranged form, which is the start here. Its energy against the first, in eV a cell, is -1.51 in r²SCAN+rVV10, -1.93 in RPBE and -1.71 in rev-vdW-DF2. Back bonds broken: 3 Si–N. New ones: 9 Si–N. Pairs of tetrahedra that share an edge, which may be unusually reactive: 9, against 0 at first. A real surface needn't have this form. The cell is Si₄₅N₆₀H₁₈, over 150 Å², and 7.5 Å thick. Here only 60 atoms count as its back, and the rest are free.", "known_errors": "This is one trajectory, and no yield or mean. The first collision changes smoothly with the aim and the energy, but what leaves and what damage stays can change wholly with a shift of a few tenths of an Å, as a real surface's vibrations would bring. The surface is undamaged, where one under a plasma is soon disordered. The electrons stay in their ground state, so an ion's neutralisation energy and any heating of the electrons are left out. Along the part of its path that lies no more than 1 Å outside the slab, Lindhard and Scharff's formula puts the projectile's loss to them at 0.6 eV (under 1% of its energy), which is only a rough guide for so slow an atom, and ignores the slab's gap, which should lessen it. The usual cells' sizes and frictions were tested with the learned potential NEP89 and a ZBL repulsion, on 780 impacts of Ar at 25 to 75 eV on 13 surfaces, against cells of about 800 to 1,500 atoms, which for the amorphous ones were wider but no deeper. The projectile's fate was the same in 97%, and the energy that it kept differed by a mean 0.4% of the impact's. Where either cell lost an atom off its top, both lost as many in about 70%. The counts of broken bonds differed by 28% of their mean. This sort of impact hasn't been checked against measurements.", "depths": "Depths count down from the host's top, which is the highest atom of its own elements in the slab at rest, outside any loose molecule, and are negative above that. Bonds are judged by distance.", "first_atoms_near_the_line_of_flight_in_r²SCAN": [{"atom": "Si", "depth_Å": 0.61, "off_the_line_by_Å": 0.1, "bonded_to": "4 N", "its_shortest_bond_Å": 1.68, "Bader_charge_e": 3.01}, {"atom": "N", "depth_Å": 0.0, "off_the_line_by_Å": 1.66, "bonded_to": "2 Si", "its_shortest_bond_Å": 1.63, "Bader_charge_e": -2.14}, {"atom": "N", "depth_Å": 0.46, "off_the_line_by_Å": 1.78, "bonded_to": "3 Si", "its_shortest_bond_Å": 1.74, "Bader_charge_e": -2.22}, {"atom": "N", "depth_Å": 0.78, "off_the_line_by_Å": 1.71, "bonded_to": "3 Si", "its_shortest_bond_Å": 1.73, "Bader_charge_e": -2.25}], "outcome_in_r²SCAN": "The Ar is reflected, and keeps 1.77 eV (2.4% of its energy). Nothing else leaves within 278 fs. The impact reaches the slab's back, so the slab wasn't relaxed.", "the_trajectory_in_r²SCAN": {"fs": 278, "steps": 144, "the_projectile's_greatest_depth_Å": -0.18, "its_closest_approaches_Å": {"N": 1.87, "Si": 1.23}, "falls_to_a_lower_electronic_state": ["0.03 eV at 92 fs"], "what_came_clear": [{"what": "Ar", "through": "the top", "clear_after_fs": 149, "kinetic_energy_far_away_eV": 1.77, "degrees_from_the_normal": 25, "turned_by_degrees": 155, "cost_of_the_rest_of_its_way_when_taken_out_eV": -0.03}], "greatest_kinetic_energy_of_one_of_the_slab's_atoms_eV": {"Si": {"in_the_trajectory": 41.9, "from_a_head-on_collision_of_two_free_atoms": 72.72}, "N": {"in_the_trajectory": 17.49, "from_a_head-on_collision_of_two_free_atoms": 57.66}}, "where_the_energy_is_at_the_end_eV": {"the_motion_of_all_that_left": 1.77, "the_motion_of_all_that_stayed": 6.66, "potential_energy": 18.31, "taken_up_by_friction": 47.99, "lost_in_changes_of_electronic_state": 0.15, "lost_by_the_total's_error": 0.13}, "some_steps": {"columns": ["fs", "the projectile's depth, Å", "its kinetic energy, eV", "its nearest atom, Å", "the slab's kinetic energy, eV", "the potential energy, eV"], "rows": [[0.7, -3.17, 75.02, "N 3.58", 0.0, -0.02], [4.1, -2.52, 74.94, "N 3.02", 0.0, 0.06], [7.5, -1.87, 74.17, "Si 2.48", 0.0, 0.82], [11.0, -1.22, 69.97, "Si 1.84", 0.1, 4.9], [14.7, -0.59, 39.12, "Si 1.28", 5.22, 30.72], [15.7, -0.47, 24.77, "Si 1.23", 13.2, 37.43], [34.6, -0.21, 0.63, "N 2.38", 40.99, 32.79], [61.0, -0.68, 1.34, "N 2.99", 16.27, 43.0], [84.7, -1.22, 1.56, "N 2.76", 12.18, 39.59], [108.2, -1.81, 1.7, "N 3.19", 14.99, 31.36], [130.5, -2.39, 1.74, "N 3.61", 14.39, 28.68], [171.8, null, null, null, 14.73, 22.52], [254.3, null, null, null, 8.16, 18.74]]}}, "the_hardest_collision": {"about": "The step with the greatest force on the projectile, before anything had left. Its potential energy counts from the slab at rest and the projectile far away, and is a single point in each method on r²SCAN's structures.", "fs": 15.7, "depth_Å": -0.47, "nearest_atom": "Si", "distance_Å": 1.23, "r²SCAN_force_eV_per_Å": 140.6, "the_projectile's_kinetic_energy_eV": 24.77, "potential_energy_eV": {"r²SCAN": 37.43, "r²SCAN+rVV10": 37.29, "PBEsol": 36.53, "RPBE": 38.13}, "the_methods'_spread": "1.60 eV, which is 2% of the impact's energy"}, "starting_structure": {"about": "36 atoms at and beneath the first contact, relaxed in r²SCAN. All places are in Cartesian Å, with x and y from the aim, and z from the host's top. The line of flight crosses x = y = 0 at z = -0.61.", "cell": [[-6.579, 11.395, 0.0], [-13.158, 0.0, 0.0], [0.0, 0.0, 21.5]], "r²SCAN_gap_on_these_k-points_eV": 3.24, "atoms": ["N -1.66 -0.15 0.00", "N 1.42 1.08 -0.46", "N -2.75 2.45 -0.53", "N 3.83 -1.34 -0.53", "Si -0.09 -0.03 -0.61", "Si -2.83 0.76 -0.66", "Si 3.75 -3.03 -0.66", "N 1.02 -1.37 -0.78", "Si 2.49 -0.23 -0.90", "N -0.08 3.37 -1.71", "N -0.08 -4.23 -1.71", "Si 0.83 -2.71 -1.86", "Si 0.83 4.89 -1.86", "N -4.08 0.49 -1.88", "N 2.50 -3.31 -1.88", "N 2.50 4.29 -1.88", "Si -1.80 3.04 -1.93", "Si 4.78 -0.76 -1.93", "Si -1.80 -4.55 -1.93", "Si 0.87 1.90 -1.94", "N 3.69 0.58 -1.99", "N -2.89 -3.22 -1.99", "N -0.31 0.67 -2.19", "N 0.24 -1.99 -3.36", "Si -3.06 -2.25 -3.39", "N 1.83 1.86 -3.40", "Si 3.52 1.55 -3.39", "N -2.30 2.14 -3.40", "N -2.26 -0.73 -3.42", "Si -0.58 -0.43 -3.44", "Si -3.27 0.68 -3.44", "Si 3.31 -3.12 -3.44", "N -0.09 0.39 -4.86", "Si 0.93 1.79 -4.86", "Si 0.56 -2.84 -4.86", "N -0.11 3.16 -4.86"]}, "run_times": ["r²SCAN relaxation in VASP (123 atoms): 603 s on 32 vCPUs (Intel Xeon).", "single points of a free atom or molecule in VASP, in several spin states (r²SCAN) (1 atoms): 32 s on 16 vCPUs (AMD EPYC).", "a leg of a r²SCAN trajectory in VASP, 2 runs (124 atoms): 3,447 to 7,276 s each on 32 vCPUs (AMD EPYC).", "single points in VASP (r²SCAN, r²SCAN+rVV10, PBEsol, RPBE), 2 runs (123 to 124 atoms): 179 to 284 s each on 32 vCPUs (AMD EPYC).", "single points of a free atom or molecule in VASP, in several spin states (r²SCAN, r²SCAN+rVV10, PBEsol, RPBE) (1 atoms): 54 s on 16 vCPUs (AMD EPYC).", "r²SCAN single point in VASP, with Bader's charges by critic2 (123 atoms): 191 s on 32 vCPUs (Intel Xeon)."]}